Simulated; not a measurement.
{"formula": "ZrSnPo", "space_group": "P4/nmm", "property": "Bader charges", "method": {"name": "r²SCAN+rVV10, with Bader's analysis of the density", "program": "our DFT code", "known_error": "In our tests on over 100 crystals, our DFT code's and VASP's mean charges of an element differed by 0.01 e in the median, and by about 0.3 e at most, in perchlorates, where our DFT code's match a calculation with all the electrons."}, "notes": ["A Bader charge is not an oxidation state: in a salt it's usually smaller, and in an alloy it also counts how the atoms share the space.", "Our own script averages the atoms' charges, and gives any maximum of the density on a bond between two like atoms of a non-metal or metalloid to those atoms.", "Electrons between the atoms, as in an electride, count as an atom's unless the density has a maximum there.", "The values leave out spin–orbit coupling.", "The remaining notes are on the crystal's structure and ground state.", "Nearly all the compounds of Po from which the hull is built are copies of like elements' compounds, so a missing competing phase is likelier than usual."], "structure": {"origin_choice": 2, "cell": {"a": 4.137, "c": 8.942}, "sites": [["Zr", "2c", 0.25, 0.25, 0.2548], ["Sn", "2a", 0.75, 0.25, 0], ["Po", "2c", 0.25, 0.25, 0.6208]], "relaxed_in": "r²SCAN+rVV10", "starting_structure": "a guess, made by putting other elements into another crystal's structure, with its cell estimated from like compounds, by learned potentials and a fit to DFT's volumes"}, "values": {"mean_charges_e": {"Zr": 1.44, "Sn": -0.56, "Po": -0.88}, "mean_basin_volumes_Å3": {"Zr": 16.5, "Sn": 25.8, "Po": 34.2}}, "ground_state": {"method": "r²SCAN+rVV10", "program": "our DFT code", "energy_above_hull_meV_per_atom": 0, "magnetic_order": "none"}, "run_times": {"this_property": ["Our DFT code, r²SCAN+rVV10 single point with Bader charges (6 atoms, 576 k-points): 43 s on 4 vCPUs (Intel Xeon)."]}}